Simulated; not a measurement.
{"property": "segregation of a dopant, solute or vacancy to a planar fault", "host": "GaN", "host_structure": "wurtzite", "fault": "I2 stacking fault on (0 0 0 1)", "guest": "Sn on a site of N, at a charge of −1", "series": ["Guests on sites of N at the I2 stacking fault on (0 0 0 1) in wurtzite GaN"], "definition": "A segregation energy is that of the cell with the guest at a site, less that with it at the reference, 12.6 Å from the fault's middle. A negative one means that the fault binds the guest. The cell has a uniform background of opposite charge, and no free carriers. The record is for this charge alone, which needn't be the stable one. The fault is polar: in r²SCAN an electron's potential energy steps by −0.191 eV across it, as the height rises towards the cation face. So a negative guest lies 0.191 eV higher anywhere below the fault, until free carriers screen the step. Its energies are shifted to count from the crystal on the other side, with the repeated cell's own field taken out. Every method takes r²SCAN's step, so they agree more than they otherwise would.", "method": "r²SCAN, with plane waves and PAW, in a fixed periodic cell of 240 sites, in which the faults lie 26 Å apart and the guest 11.0 Å from its images. The learned potential PET-MAD, which knows no charge, relaxed 24 starts, with the guest or its neighbours pushed off each site. r²SCAN relaxed every atom, from each ideal site, shaken and without symmetry. The plane waves faded out smoothly about a cutoff of 510 eV, with Gaussian smearing of 0.01 eV, and energies are taken to zero width. The k-mesh was 2×2×1, shifted off Γ. The DFT code's search for lower electronic states ran on each final structure, and included magnetic ones. HSE06 and PBEsol repeated the main sites as single points on r²SCAN's structures, at 480 and 480 eV. The structures were scaled by 1.000 for PBEsol, which brings the pure host to that functional's own volume. There is no spin–orbit coupling, and no vibration or temperature. Neighbours are listed out to 2.37 Å, or to 1.22 times the nearest one's distance if that is more.", "known_errors": "No segregation energy has been checked against a measurement. Wider or longer cells moved ten guests' energies by 0.003 eV (3%) on average, and at most by 0.019. A search with about three times the starts, and harder shakes, changed one of 32 cases drawn at random by over 0.01 eV: an interstitial H, by 0.08. None of those guests had a lone pair.", "segregation_energy_on_the_site_nearest_the_fault's_middle_eV": {"r2SCAN": -0.054, "HSE06": -0.083, "PBEsol": -0.025}, "agreement": "The methods agree on the sign. They span 0.058, or 107% of their mean size.", "sites": [{"height_ang": -0.32, "segregation_energy_eV": {"r2SCAN": -0.054, "HSE06": -0.083, "PBEsol": -0.025}, "r2SCAN": {"without_the_guest": {"stacking": "cubic", "neighbours_ang": "3 Ga at 1.947, 1 Ga at 1.954", "bader_charge_e": -1.66}, "neighbours_ang": "3 Ga at 2.326, 1 Ga at 2.338", "move_off_the_site_ang": 0.02, "bader_charge_e": -0.54, "gap_on_a_mesh_that_misses_the_band_edges_eV": 1.24}}, {"height_ang": 2.27, "segregation_energy_eV": {"r2SCAN": -0.036, "HSE06": -0.055, "PBEsol": -0.014}, "r2SCAN": {"without_the_guest": {"stacking": "cubic", "neighbours_ang": "3 Ga at 1.947, 1 Ga at 1.954", "bader_charge_e": -1.66}, "neighbours_ang": "4 Ga at 2.329", "move_off_the_site_ang": 0.03, "bader_charge_e": -0.58, "gap_on_a_mesh_that_misses_the_band_edges_eV": 1.31}}, {"height_ang": -2.92, "segregation_energy_eV": {"r2SCAN": 0.071}, "r2SCAN": {"without_the_guest": {"stacking": "hexagonal", "neighbours_ang": "3 Ga at 1.946, 1 Ga at 1.952", "bader_charge_e": -1.66}, "neighbours_ang": "3 Ga at 2.327, 1 Ga at 2.343", "move_off_the_site_ang": 0.01, "bader_charge_e": -0.56, "gap_on_a_mesh_that_misses_the_band_edges_eV": 1.14}}, {"height_ang": 4.87, "segregation_energy_eV": {"r2SCAN": 0.0}, "r2SCAN": {"without_the_guest": {"stacking": "hexagonal", "neighbours_ang": "3 Ga at 1.946, 1 Ga at 1.952", "bader_charge_e": -1.67}, "neighbours_ang": "4 Ga at 2.331", "move_off_the_site_ang": 0.03, "bader_charge_e": -0.6, "gap_on_a_mesh_that_misses_the_band_edges_eV": 1.3}}, {"height_ang": -10.69, "segregation_energy_eV": {"r2SCAN": 0.192}, "r2SCAN": {"without_the_guest": {"stacking": "hexagonal", "neighbours_ang": "3 Ga at 1.946, 1 Ga at 1.952", "bader_charge_e": -1.67}, "neighbours_ang": "3 Ga at 2.331, 1 Ga at 2.336", "move_off_the_site_ang": 0.04, "bader_charge_e": -0.6, "gap_on_a_mesh_that_misses_the_band_edges_eV": 1.1}}, {"height_ang": 12.64, "role": "the reference", "stands_at_eV": 0.0, "r2SCAN": {"without_the_guest": {"stacking": "hexagonal", "neighbours_ang": "3 Ga at 1.946, 1 Ga at 1.952", "bader_charge_e": -1.67}, "neighbours_ang": "3 Ga at 2.331, 1 Ga at 2.336", "move_off_the_site_ang": 0.04, "bader_charge_e": -0.6, "gap_on_a_mesh_that_misses_the_band_edges_eV": 1.14}}], "clean_fault_r2SCAN": {"energy_mJ_per_m2": 52.3, "expansion_along_the_normal_ang": 0.009, "volume_for_each_site_ang3": 11.38}, "perfect_crystal_r2SCAN": {"space_group": "P6_3mc (186)", "unstrained_cell_to_which_the_indices_refer": {"a_ang": 3.184, "b_ang": 3.184, "c_ang": 5.184, "alpha": 90.0, "beta": 90.0, "gamma": 120.0}, "bulk_modulus_at_fixed_shape_and_sites_GPa": 197, "unstrained_gap_eV": 2.37}, "structures_r2SCAN": {"about": "The atoms are those nearest the guest, in Å from it, with z along the fault's normal.", "cell_ang": [[9.551, -5.514, 0.0], [0.0, 11.029, 0.0], [-1.592, -0.919, 25.93]], "at_a_height_of_-0.32_ang": ["Sn 0.000 0.000 0.000", "Ga 1.893 1.093 0.796", "Ga -0.001 -2.186 0.796", "Ga -1.893 1.092 0.796", "Ga -0.001 0.000 -2.338", "N 1.653 -2.891 0.023", "N 1.677 2.878 0.023", "N 3.331 0.013 0.023", "N -1.677 2.877 0.023", "N -1.654 -2.892 0.023", "N -3.331 0.013 0.023", "N 1.673 -0.966 -2.718", "N 0.000 1.932 -2.718", "N -1.674 -0.967 -2.718", "N 1.675 0.967 2.760", "N -0.001 -1.935 2.760", "N -1.676 0.967 2.760"], "at_the_reference": ["Sn 0.000 0.000 0.000", "Ga -1.888 1.089 0.827", "Ga -0.001 -2.179 0.827", "Ga 1.887 1.090 0.827", "Ga 0.000 0.000 -2.336", "Ga 0.000 0.000 3.201", "N 1.672 0.965 -2.712", "N 1.683 2.872 0.048", "N 3.329 0.021 0.048", "N 0.000 -1.931 -2.712", "N 1.645 -2.894 0.048", "N -1.673 0.965 -2.712", "N -1.683 2.871 0.048", "N -1.646 -2.894 0.048", "N -3.329 0.021 0.048", "N -1.673 0.965 2.777", "N 0.000 -1.931 2.777", "N 1.672 0.965 2.778"]}, "run_times": ["r²SCAN relaxation of the perfect crystal, in the DFT code (4 atoms): 12 s on 8 vCPUs (AMD EPYC).", "r²SCAN relaxation of a fault, with single points of it and of the perfect crystal, in the DFT code, 2 runs (20 to 40 atoms): 42 to 134 s each on 16 vCPUs (AMD EPYC).", "a search of a guest's sites and forms on the learned potential PET-MAD (240 atoms): 287 s on 16 vCPUs (AMD EPYC).", "r²SCAN runs of the wide cell without a guest, in the DFT code, 2 runs (240 atoms): 50 to 125 s each on 16 vCPUs (AMD EPYC, Intel Xeon).", "r²SCAN relaxation and single point of a guest at one site, in the DFT code, 6 runs (240 atoms): 688 to 1,709 s each on 16 vCPUs (AMD EPYC, Intel Xeon).", "HSE06 single points on r²SCAN's structures, in the DFT code (240 atoms): 6,224 s on 32 vCPUs (Intel Xeon).", "PBEsol search for the perfect crystal's volume, in the DFT code (4 atoms): 4 s on 8 vCPUs (AMD EPYC).", "PBEsol single points on r²SCAN's structures, in the DFT code, 3 runs (240 atoms): 362 to 824 s each on 16 vCPUs (AMD EPYC 9755, Intel Xeon 6975P-C, Intel Xeon Platinum 8488C)."]}